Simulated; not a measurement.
{"material": "Pm-3m YPd₃(110) on I4₁/amd CaCrO₄(101)", "family": "metals on semiconductors and insulators", "design": {"substrate": "CaCrO4", "film": "YPd3", "fit": 1}, "method": "One abrupt interface between two stoichiometric slabs in vacuum, at 0 K, with the film strained to the substrate. Indices are on the axes of each space group's standard setting. Each crystal was relaxed beforehand in r²SCAN+rVV10 in VASP. The learned potential PET-MAD ranked its faces and endings, and with D3 chose the arrangement, and but for magnetic metals and some other magnets set the film's thinning and inner displacements and each slab's far face, which DFT holds as they are. r²SCAN+rVV10 in our DFT code (PAW, 480 eV, dipole correction) relaxed up to 6 Å on each side of the interface, and the same atoms of each slab alone, for up to three pairs of endings. The values are those of the pair with the highest work of separation less the cost of its two cuts, which is the potential's less what the bare slabs gain in DFT. Band edges are those of the unstrained bulk crystals in HSE06, plus any spin–orbit shift from r²SCAN in VASP, lined up by the atoms' potentials in each slab's middle, and followed to the interface along any field there.", "check_against_measurements": {"summary": "The barriers were compared with published measurements on 249 pairs, whatever face was measured and with a pair's two barriers related by its measured gap, and were 0.45 eV off for electrons and 0.53 for holes (root mean square), with the largest misses on wide gaps. Their differences between two substrates under one metal beat predicting none, though for electrons only narrowly without the gaps of over 5 eV, but those between two metals on one substrate didn't: they were 0.44 eV off against 0.38, though 70% of those measured at 0.2 eV or more had the right sign. The works were compared with those of 62 pairs, mostly from liquid drops on ceramics or glass and then raised by 28% (the median by which the solid metals' calculated surface energies exceed their liquids' measured surface tensions), and were 0.76 J/m² too high on average, most of all on nitrides, SiC and diamond, and their differences were worse than predicting none (1.04 against 0.54 J/m²). The dipole is unchecked. Where two metals' barriers were calculated to differ by 0.65 eV or more, the measured difference was typically a third of that, so a ranking of metals is the calculation's, and may not hold in real contacts. The 25 electron barriers that were calculated at 0.6 eV or less, with 1.5 eV or more for holes, were 0.5 eV too low on average. About a fifth of the library was added after this comparison: most of its magnets, ordered alloys and semimetals, every crystal of over 24 atoms, and those with Pr, Nd or a noble gas. Eleven electron barriers with those metals, seven of them Cr's, were then 0.77 eV off, or 0.43 without Cr on BN, which was 2.2 eV too low. Three more were stopped unfinished.", "properties": {"electron barrier": {"bar": "missed, with an error in a change of substrate of 0.63 eV, against a bar of 0.40 and 1.31 for predicting no change", "least_change_taken_as_resolved": "0.65 eV"}, "hole barrier": {"bar": "missed, with an error in a change of substrate of 0.80 eV, against a bar of 0.40 and 1.71 for predicting no change", "least_change_taken_as_resolved": "0.8 eV"}}, "failed": {"a barrier's change between two metals on one substrate": "an error of 0.44 eV, against a bar of 0.40 and 0.38 for predicting no change", "work of separation": "an error in a change of 1.04 J/m², against a bar of 0.45 and 0.54 for predicting no change"}}, "known_limit": "Against measurements of liquid metals on crystals with a gap, this method's works of separation did worse than predicting no change. They are those of ideal, clean faces, and can be many times the measured ones, above all on diamond, SiC and nitrides. Our DFT code often warns that a k-mesh, which is shifted off Γ, lacks the crystal's symmetry. For 107 bulk crystals with that warning, the HSE06 gaps were within 0.1 eV of VASP's. Its effect on the slabs is untested.", "warnings": ["Nothing tests how far the two crystals would react in time, or whether this interface could be grown. Other faces, endings or oxygen contents can give very different values."], "caution": "Some of these results are doubtful; see the notes after them.", "substrate": {"formula": "CaCrO4", "space_group": "I4_1/amd", "lattice_lengths_A": [7.217, 7.217, 6.256], "face": "(101)", "cells_in_the_ending": 1, "outer_planes_before_relaxing": "Ca, O₂ at 0.4 Å, O at 0.7 Å, CrO at 1.1 Å", "on_the_relaxed_bare_face": "each element's outermost atom lies at a depth of 0.0 Å for O, 0.0 Å for Ca and 0.7 Å for Cr", "hse06_gap_eV": 3.56, "r2scan_rvv10_gap_without_spin_orbit_coupling_eV": 2.47, "spin_orbit_coupling_included": false, "bare_ionisation_energy_eV": 6.81, "bare_electron_affinity_eV": 3.25}, "film": {"formula": "YPd3", "space_group": "Pm-3m", "lattice_lengths_A": [4.083, 4.083, 4.083], "face": "(110)", "cells_in_the_ending": 1, "outer_planes_before_relaxing": "YPd, Pd₂ at 1.4 Å, YPd at 2.9 Å", "on_the_relaxed_bare_face": "each element's outermost atom lies at a depth of 0.0 Å for Y and 0.0 Å for Pd", "note": "The lattice lengths are the unstrained crystal's, and the bare levels the strained film's.", "bare_work_function_eV": 3.27}, "fit": "3 cells of YPd₃(110) on 2 of CaCrO₄(101), with [1-11] along [010], in 68.9 Å² and 144 atoms; the film is strained by +2.1% and −4.5% in the plane and +1.6% along its normal", "values": {"electron_barrier_eV": 0.24, "hole_barrier_eV": 3.32, "work_of_separation_J_per_m2": 1.84, "shortest_distance_across_A": 2.26, "interface_dipole_eV": -0.21}, "standard_errors": {"electron_barrier_eV": 0.2, "hole_barrier_eV": 0.2, "interface_dipole_eV": 0.2}, "definitions": {"electron_barrier_eV": "The substrate's conduction edge less the Fermi level.", "hole_barrier_eV": "The Fermi level less the substrate's valence edge.", "work_of_separation_J_per_m2": "The energy to part the interface into two relaxed slabs, with the film still strained.", "shortest_distance_across_A": "The shortest distance between an atom of the substrate and one of the film.", "interface_dipole_eV": "How far joining raises the film's levels against the substrate's, from where a common vacuum level puts them.", "standard_errors": "Rough allowances for tied endings, a field in a slab, charge in r²SCAN's bands or a semimetal's gap on the k-mesh. They aren't statistical, and leave out the method's own error."}, "search": ["the learned potential PET-MAD, with D3's dispersion, relaxed 64 placings of 6 pairs of endings, and has a work of separation of 2.05 J/m² for this one", "CaCrO₄ ends, before relaxing and in one cell of its face, in Ca, O₂ at 0.4 Å, O at 0.7 Å, CrO at 1.1 Å", "YPd₃ ends, before relaxing and in one cell of its face, in YPd, Pd₂ at 1.4 Å, YPd at 2.9 Å"], "other_endings": ["in the same DFT with CaCrO₄ ending in O, CrO at 1.7 Å, O₂ at 2.4 Å, Ca at 2.8 Å, which ranks 0.42 J/m² behind: electron barrier 0.22 eV, hole barrier 3.33 eV, dipole −3.12 eV and work of separation 1.48 J/m², with a bare ionisation energy of 9.73 eV for CaCrO₄ and Y–O nearest across (its joined cell's furthest atom, of O, moved 1.03 Å; less sure, for charge in r²SCAN's own bands)", "in the same DFT with YPd₃ ending in Pd, YPd at 1.4 Å, Pd₂ at 2.9 Å (the cut goes through a plane of Pd₂, and leaves it partly filled, with Pd), which ranks 0.49 J/m² behind: electron barrier 0.24 eV, hole barrier 3.32 eV, dipole +0.43 eV and work of separation 1.40 J/m², with a bare work function of 3.91 eV for YPd₃ and Pd–O nearest across (its joined cell's furthest atom, of O, moved 1.44 Å; less sure, for charge in r²SCAN's own bands and a rearranged joined cell)"], "bonding": "shortest distance across 2.26 Å (Y–O, the film's atom first); contacts within 1.17 times their covalent radii and 0.7 Å of both atoms' shortest: Y–O 11.6 per nm² at 2.26–2.39 Å, Pd–Ca 7.3 per nm² at 2.81–3.52 Å, Y–Cr 1.5 per nm² at 2.95 Å", "structure": {"cell_A": [[-4.351, 5.758, 0.0], [-7.62, -5.758, 0.0], [0.0, 0.0, 43.2]], "symbols": "Ca O O O O Cr Cr O O O O Ca Ca O O O O Cr Cr O O O O Ca Ca O O O O Cr Cr O O O O Ca Ca O O O O Cr Cr O O O O Ca Ca O O O O Cr Cr O O O O Ca Ca O O O O Cr Cr O O O O Ca Ca O O O O Cr Cr O O O O Ca Ca O O O O Cr Cr O O O O Ca Pd Pd Y Pd Pd Pd Y Pd Pd Pd Y Pd Pd Pd Y Pd Pd Pd Y Pd Pd Pd Y Pd Pd Pd Y Pd Pd Pd Y Pd Pd Pd Y Pd Pd Pd Y Pd Pd Pd Y Pd Pd Pd Y Pd", "substrate_atoms": 96, "positions_from_the_learned_potential_A": [[-5.15, 0.63, 7.07], [-8.47, -3.54, 7.04], [-10.09, -1.42, 7.04], [-7.01, -0.76, 7.56], [-3.44, 1.91, 7.71], [-9.74, -2.83, 7.77], [-6.8, -0.61, 9.15], [-5.47, 0.39, 9.29], [-9.48, -2.63, 9.39], [-2.13, 0.03, 9.88], [-4.91, 3.7, 9.87], [-3.76, 1.68, 10.26], [-8.45, -1.86, 11.44], [-10.1, -0.23, 11.87], [-7.33, -3.9, 11.87], [-2.7, 2.48, 12.19], [-6.75, -0.58, 12.54], [-5.43, 0.42, 12.63], [-2.44, 2.68, 13.81], [-8.74, -2.08, 13.91], [-5.17, 0.62, 14.25], [-3.76, 3.33, 14.58], [-2.18, 1.24, 14.58], [-7.07, -0.82, 15.0], [-4.07, 1.44, 16.18], [-7.39, -2.7, 16.6], [-8.96, -0.61, 16.6], [-5.97, 0.01, 16.92], [-2.4, 2.71, 17.26], [-8.7, -2.05, 17.36], [-5.71, 0.21, 18.54], [-4.39, 1.2, 18.64], [-8.44, -1.85, 18.98], [-1.04, 0.86, 19.3], [-3.81, 4.52, 19.3], [-2.75, 2.48, 19.61], [-7.33, -1.12, 20.81], [-3.11, 0.58, 21.81], [-4.64, 2.7, 21.41], [-9.42, -2.58, 21.59], [-5.79, 0.32, 21.98], [-4.5, 1.31, 22.27], [-8.97, -2.52, 23.14], [-7.56, -1.67, 23.14], [-4.62, 1.63, 23.93], [-10.02, -1.76, 24.26], [-8.68, -3.96, 24.0], [-6.65, 0.01, 24.12], [-6.79, -5.12, 7.07], [-6.83, 2.22, 7.04], [-4.1, -1.42, 7.04], [-1.02, -0.76, 7.56], [-9.42, 1.91, 7.71], [-3.75, -2.83, 7.77], [-0.81, -0.61, 9.15], [-11.46, 0.39, 9.29], [-3.49, -2.63, 9.39], [-8.12, 0.03, 9.88], [-6.54, -2.06, 9.87], [-5.39, -4.08, 10.26], [-2.46, -1.86, 11.44], [-4.12, -0.23, 11.87], [-5.69, 1.86, 11.87], [-4.34, -3.28, 12.19], [-0.76, -0.58, 12.54], [-11.42, 0.42, 12.63], [-8.43, 2.68, 13.81], [-7.11, 3.67, 13.91], [-11.16, 0.62, 14.25], [-5.39, -2.43, 14.58], [-8.16, 1.24, 14.58], [-5.43, 4.94, 15.0], [-10.06, 1.44, 16.18], [-5.75, 3.06, 16.6], [-2.98, -0.61, 16.6], [-7.61, -5.75, 16.92], [-4.03, -3.05, 17.26], [-7.07, 3.71, 17.36], [-11.7, 0.21, 18.54], [-10.38, 1.2, 18.64], [-6.81, 3.9, 18.98], [-7.03, 0.86, 19.3], [-5.45, -1.23, 19.3], [-8.66, 2.48, 19.7], [-1.39, -0.98, 20.84], [-8.86, 0.58, 21.47], [-6.2, -3.2, 21.24], [-3.16, -2.31, 21.93], [-11.51, 0.1, 21.98], [-10.26, 1.18, 22.07], [-3.19, -2.07, 23.54], [-6.07, 4.37, 24.22], [-5.76, -4.3, 23.73], [-4.64, -1.46, 24.27], [-7.44, 2.17, 24.48], [-11.74, -0.13, 24.3], [-3.28, -1.81, 36.16], [-3.46, 1.17, 36.16], [-1.38, -0.32, 34.86], [-5.55, 2.56, 34.8], [-3.46, 1.11, 33.35], [-3.28, -1.74, 33.35], [-5.55, 2.56, 31.94], [-1.38, -0.32, 31.9], [-3.3, -1.78, 30.5], [-3.45, 1.14, 30.51], [-1.42, -0.27, 29.02], [-5.57, 2.58, 29.01], [-3.53, 1.39, 27.73], [-3.28, -1.99, 27.7], [-5.58, 2.67, 25.75], [-1.87, -0.23, 26.28], [-7.27, -1.81, 36.16], [-7.45, 1.17, 36.16], [-5.37, -0.32, 34.86], [-5.19, -3.2, 34.8], [-7.45, 1.11, 33.35], [-7.27, -1.74, 33.35], [-5.19, -3.2, 31.94], [-5.37, -0.32, 31.9], [-7.26, -1.76, 30.47], [-7.46, 1.13, 30.45], [-5.35, -0.36, 29.04], [-5.26, -3.27, 28.91], [-7.3, 1.05, 27.47], [-7.15, -1.79, 27.35], [-5.06, -3.26, 25.63], [-4.92, -0.32, 26.28], [-3.64, 3.95, 36.16], [-7.09, -4.59, 36.16], [-9.36, -0.32, 34.86], [-9.18, -3.2, 34.8], [-7.09, -4.65, 33.35], [-3.64, 4.01, 33.35], [-9.18, -3.2, 31.94], [-9.36, -0.32, 31.9], [-3.64, 4.0, 30.44], [-7.09, -4.64, 30.46], [-9.34, -0.33, 28.98], [-9.09, -3.14, 28.96], [-7.14, -4.6, 27.37], [-3.81, 4.12, 27.46], [-9.32, -3.16, 26.02], [-9.29, -0.32, 26.24]], "relaxed_positions_A": [[-5.15, 0.63, 7.07], [-8.47, -3.54, 7.04], [-10.09, -1.42, 7.04], [-7.01, -0.76, 7.56], [-3.44, 1.91, 7.71], [-9.74, -2.83, 7.77], [-6.8, -0.61, 9.15], [-5.47, 0.39, 9.29], [-9.48, -2.63, 9.39], [-2.13, 0.03, 9.88], [-4.91, 3.7, 9.87], [-3.76, 1.68, 10.26], [-8.45, -1.86, 11.44], [-10.1, -0.23, 11.87], [-7.33, -3.9, 11.87], [-2.7, 2.48, 12.19], [-6.75, -0.58, 12.54], [-5.43, 0.42, 12.63], [-2.44, 2.68, 13.81], [-8.74, -2.08, 13.91], [-5.17, 0.62, 14.25], [-3.76, 3.33, 14.58], [-2.18, 1.24, 14.58], [-7.07, -0.82, 15.0], [-4.07, 1.44, 16.18], [-7.39, -2.7, 16.6], [-8.96, -0.61, 16.6], [-5.97, 0.01, 16.92], [-2.4, 2.71, 17.26], [-8.7, -2.05, 17.36], [-5.71, 0.21, 18.54], [-4.39, 1.2, 18.64], [-8.44, -1.85, 18.98], [-1.04, 0.86, 19.3], [-3.81, 4.52, 19.3], [-2.77, 2.46, 19.65], [-7.33, -1.09, 20.81], [-3.08, 0.6, 21.72], [-4.63, 2.71, 21.35], [-9.39, -2.58, 21.57], [-5.76, 0.33, 21.93], [-4.47, 1.32, 22.21], [-8.98, -2.49, 23.13], [-7.61, -1.57, 23.14], [-4.57, 1.62, 23.88], [-10.09, -1.77, 24.2], [-8.64, -3.91, 23.98], [-6.48, -0.0, 24.1], [-6.79, -5.12, 7.07], [-6.83, 2.22, 7.04], [-4.1, -1.42, 7.04], [-1.02, -0.76, 7.56], [-9.42, 1.91, 7.71], [-3.75, -2.83, 7.77], [-0.81, -0.61, 9.15], [-11.46, 0.39, 9.29], [-3.49, -2.63, 9.39], [-8.12, 0.03, 9.88], [-6.54, -2.06, 9.87], [-5.39, -4.08, 10.26], [-2.46, -1.86, 11.44], [-4.12, -0.23, 11.87], [-5.69, 1.86, 11.87], [-4.34, -3.28, 12.19], [-0.76, -0.58, 12.54], [-11.42, 0.42, 12.63], [-8.43, 2.68, 13.81], [-7.11, 3.67, 13.91], [-11.16, 0.62, 14.25], [-5.39, -2.43, 14.58], [-8.16, 1.24, 14.58], [-5.43, 4.94, 15.0], [-10.06, 1.44, 16.18], [-5.75, 3.06, 16.6], [-2.98, -0.61, 16.6], [-7.61, -5.75, 16.92], [-4.03, -3.05, 17.26], [-7.07, 3.71, 17.36], [-11.7, 0.21, 18.54], [-10.38, 1.2, 18.64], [-6.81, 3.9, 18.98], [-7.03, 0.86, 19.3], [-5.45, -1.23, 19.3], [-8.66, 2.48, 19.73], [-1.37, -0.99, 20.86], [-8.89, 0.61, 21.41], [-6.22, -3.16, 21.25], [-3.17, -2.36, 21.83], [-11.53, 0.13, 21.97], [-10.27, 1.21, 22.06], [-3.15, -2.13, 23.45], [-6.05, 4.36, 24.04], [-5.73, -4.29, 23.73], [-4.56, -1.47, 24.18], [-7.38, 2.14, 24.41], [-11.76, -0.11, 24.27], [-3.25, -1.77, 36.19], [-3.44, 1.2, 36.19], [-1.35, -0.28, 34.89], [-5.52, 2.59, 34.82], [-3.43, 1.14, 33.37], [-3.25, -1.71, 33.37], [-5.52, 2.59, 31.96], [-1.35, -0.29, 31.92], [-3.27, -1.75, 30.5], [-3.43, 1.18, 30.5], [-1.38, -0.24, 29.06], [-5.53, 2.61, 29.02], [-3.51, 1.48, 27.71], [-3.22, -2.08, 27.7], [-5.52, 2.7, 25.67], [-1.85, -0.22, 26.36], [-7.24, -1.77, 36.19], [-7.43, 1.2, 36.19], [-5.34, -0.28, 34.89], [-5.16, -3.16, 34.82], [-7.42, 1.14, 33.37], [-7.24, -1.71, 33.37], [-5.16, -3.17, 31.96], [-5.34, -0.29, 31.92], [-7.24, -1.73, 30.49], [-7.44, 1.18, 30.43], [-5.33, -0.33, 29.06], [-5.29, -3.21, 28.89], [-7.2, 1.03, 27.4], [-7.12, -1.75, 27.29], [-5.0, -3.26, 25.6], [-4.82, -0.33, 26.34], [-3.61, 3.99, 36.19], [-7.06, -4.56, 36.19], [-9.33, -0.28, 34.89], [-9.15, -3.16, 34.82], [-7.06, -4.62, 33.37], [-3.61, 4.05, 33.37], [-9.15, -3.17, 31.96], [-9.33, -0.29, 31.92], [-3.59, 4.02, 30.43], [-7.05, -4.61, 30.48], [-9.31, -0.28, 28.99], [-9.02, -3.12, 28.94], [-7.12, -4.57, 27.33], [-3.8, 4.17, 27.44], [-9.3, -3.11, 26.0], [-9.28, -0.28, 26.26]], "largest_force_eV_per_A": 0.033}, "notes_on_the_results": {"warnings": ["The Fermi level has reached r²SCAN's own conduction band, whose carriers hold it back, so the barriers are less sure. The edges are read just behind the relaxed atoms."]}, "run_times": ["structure search with the learned potential PET-MAD and D3 (144 atoms): 300 s on 16 vCPUs (Intel Xeon).", "r²SCAN+rVV10 potentials and edges of a bulk crystal in our DFT code (12 atoms): 6 s on 16 vCPUs (Intel Xeon).", "HSE06 band edges of a bulk crystal in our DFT code (12 atoms): 11 s on 16 vCPUs (Intel Xeon).", "r²SCAN+rVV10 relaxation of a slab in our DFT code, 7 runs (48 to 144 atoms): 44 to 414 s each on 16 vCPUs (AMD EPYC, Intel Xeon).", "r²SCAN+rVV10 single point of a slab in our DFT code, 7 runs (48 to 144 atoms): 56 to 592 s each on 16 vCPUs (AMD EPYC, Intel Xeon)."]}